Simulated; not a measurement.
{"formula": "TlPTeO5", "space_group": "P-1", "property": "Bader charges", "method": {"name": "r²SCAN, with Bader's analysis of the density", "program": "our DFT code", "known_error": "In our tests on over 100 crystals, our DFT code's and VASP's mean charges of an element differed by 0.01 e in the median, and by about 0.3 e at most, in perchlorates, where our DFT code's match a calculation with all the electrons."}, "notes": ["Sites are numbered by element in the order of the structure's list, and are given only where an element's atoms differ by 0.05 e or more.", "A Bader charge is not an oxidation state: in a salt it's usually smaller, and in an alloy it also counts how the atoms share the space.", "Our own script averages the atoms' charges, and gives any maximum of the density on a bond between two like atoms of a non-metal or metalloid to those atoms.", "The values leave out spin–orbit coupling.", "The remaining notes are on the crystal's structure and ground state.", "The gap in r²SCAN is typically 20 to 30% too narrow, by our tests."], "structure": {"cell": {"a": 6.541, "b": 6.898, "c": 7.413, "alpha": 115.97, "beta": 101.5, "gamma": 106.4}, "sites": [["Tl", "2i", 0.1489, 0.3199, 0.332], ["P", "2i", 0.1453, 0.3304, 0.8179], ["Te", "2i", 0.433, 0.8506, 0.245], ["O", "2i", 0.0912, 0.8155, 0.1949], ["O", "2i", 0.1424, 0.4873, 0.7274], ["O", "2i", 0.2366, 0.1434, 0.7039], ["O", "2i", 0.3037, 0.4838, 0.0655], ["O", "2i", 0.4343, 0.8003, 0.4775]], "relaxed_in": "r²SCAN", "starting_structure": "a guess, made by putting other elements into another crystal's structure, and relaxing or resizing it with learned potentials"}, "values": {"mean_charges_e": {"Tl": 0.84, "P": 3.86, "Te": 2.49, "O": -1.44}, "charges_of_unlike_sites_e": {"O1": -1.5, "O2": -1.54, "O3": -1.48, "O4": -1.47, "O5": -1.2}, "mean_basin_volumes_Å3": {"Tl": 31.4, "P": 2.9, "Te": 19.3, "O": 15.6}}, "ground_state": {"method": "r²SCAN", "program": "our DFT code", "energy_above_hull_meV_per_atom": 0, "magnetic_order": "none"}, "run_times": {"this_property": ["Our DFT code, r²SCAN single point with Bader charges (16 atoms, 150 k-points): 16 s on 16 vCPUs (AMD EPYC)."]}}